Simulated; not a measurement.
{"series": "Thermal ALD on Mo(110) with SiH4", "what_changes": "the metal's precursor", "about": "These values are gathered from the members' own records, and the series may have further members that aren't given here. A pair of members is compared in the methods that have both. The methods disagree on it if two put it in opposite orders, each by more than any stated margin, and it's otherwise too close to tell if one is within that margin. Signs are counted likewise. A percentage is null where the mean size is within the margin. Agreement between methods doesn't show that they're right.", "quantities": [{"quantity": "the lowest temperature at which the film grows, limited or not, in K", "methods_and_checks": ["Our own mean-field simulations of thermal ALD on one face of the film, every 25 °C from 50 to 650 °C, with rate constants from plane-wave DFT: rev-vdW-DF2's structures and vibrations, and each functional's single points. The model has only the film's own surface and buries free carbon only where a quantity says so, so it can miss the decomposition that ends a real window. It assumes that by-products never return, so that an uphill cycle can run, that a dose of Si or B limits itself, and that just one layer of a compound film can react in a cycle, and mixes freely. It also assumes that H and a co-reactant's own species don't crowd the precursor's, though in DFT's layers they do. Many windows rest on that, so a note gives rev-vdW-DF2's value with shared crowding where it differs. Each cycle has its own list of steps, whose choice can change a carbon-bearing precursor's growth hundreds of times, and decide whether there is any. A full layer can jam, since a step's products need their whole size in it, which can give a false lack of growth. Growth can be very sensitive to those sizes: making one residue 7% smaller cut one cycle's a hundredfold, and giving fragments that differ only in H their own sizes, in place of one, moved some onsets by over 200 K, in several functionals alike. Growth counts as the film's where it's near its composition, the precursor doesn't go on depositing with its residues, and no one foreign solid stays favoured, with over one atom a nm² of its foreign elements on the face, through all the doses (in unlimited growth, the precursor's) of the last cycle, or of most of the last ones where they swing. One usually is after some dose, so a real film may be impure. Growth doesn't count as self-limited where a longer dose of the precursor, or of a co-reactant with Al or Zn, was found to raise the deposit steeply, to several layers. All four functionals put every checked deposition from a halide, a carbonyl or RuO4 too far uphill, by about half of its enthalpy's mean size, so a lack of growth, or etching, may be false even where they agree. This model missed our pass mark against published processes (70% of each outcome right, and temperatures within 50 K, better than guessing their median and 75% in order). So did an earlier version, whose cases guided its changes. It ran at its own doses, on flat faces, and is fitted to no case, but wasn't built blind to any. Growth counted, self-limited or not, at any temperature that the paper tried, unless one foreign solid stayed favoured. The figures are rev-vdW-DF2's. Its new cases are too few for a pass. Of 6 processes that grew the metal, it grew it in 3, but all of those are just old cases with one more dose. In 6 that grew an oxide or a nitride, it grew no metal, but nothing else either. For 7 precursors, its temperatures of decomposition were a mean 219 K from the published ones (42% of the absolute temperature; +162 K with its sign), or 120 K (23%; +40 K) if their carbon can become graphite, against 85 K for guessing their median. Many of the published ones are only upper bounds, and one is disputed. On the old cases, which are no test of the changes, it grew the metal in 19 of the 24 that did (RPBE in 4, and rev-vdW-DF2 in 2 if every adsorbate crowds every other), and wrongly in 3 of the 11 that didn't. It was off by 78 K (16%; +58 K) in 18 lowest reported temperatures of growth, against 47 K for guessing, and by 267 K (50%; +255 K) in 8 of decomposition, or 126 K (24%; +37 K) with graphite, against 86 K. Temperatures outside 50 to 650 °C count as those ends, and without graphite 9 of the 15 precursors didn't decompose below 650 °C. Most of the processes that grew the metal burn the ligands of Ru, Rh or Ir, and none confirms the model's growth from a chloride, or of a silicide or an aluminide. The model also missed our pass mark on published processes for Co, Cu, Ni, Pt, W and four nitrides, with no silicide or aluminide among them. They were listed beforehand, but the model was then changed after runs on closely related cycles, and a few weren't calculated. In rev-vdW-DF2 it grew the metal in 13 of 15 that did (7 if every adsorbate crowds every other, and 4 in RPBE), though two of those were only a Cu precursor's own decomposition. The count stayed at 13 until more of nitrogen's steps were added, which made it 14, but that came after these results had been seen, so the gain is no test. It grew the metal in just 2 of 12 more that had been set aside as poorer tests. It grew a conducting nitride in 2 of 10 that did, and only from 450 °C. Of 28 that gave an oxide, another nitride or nothing, it wrongly grew the conductor in 11 (4 with that crowding), and nothing in 14. With O₂ or O₃ as the only co-reactant, all 12 processes of Co, Cu, Ni and W really gave oxides, but it gave the metal in 7. It was off by a mean 122 K (23% of the absolute temperature; +89 K with its sign) in 11 lowest reported temperatures of growth, most of all on the nitrides, against 79 K for guessing their median. In 11 temperatures of decomposition, many only bounds and none on Cu or Ni, it was off by 264 K (51%; +264 K), or 135 K (26%; +84 K) with graphite, against 66 K. Those figures count as 650 °C the 2 that didn't grow below that, and the 7 that didn't decompose (1 with graphite)."], "members": [{"member": "Mo((CH3)3CN)2(N(CH3)2)2", "note": "None up to 923 K in rev-vdW-DF2, r²SCAN+rVV10, optB88-vdW and RPBE. The precursor's carbon has no sink in the model's main runs, so any that stays shuts the face, and limits the growth by assumption. A lack of deposition by the precursor alone, or a window's upper end, is therefore no sign that it's stable. In the other limit, if its carbon can also become graphite with no barrier, which may be too easy, the precursor alone first goes on depositing at 550 °C in rev-vdW-DF2. Near or below the simulated amounts of C*, DFT's layers rebuild the face or react, so their saturation is unsure, and a real face may go on reacting."}, {"member": "Mo((CH3)3CN)2Cl2", "note": "None up to 923 K in rev-vdW-DF2, r²SCAN+rVV10, optB88-vdW and RPBE. The precursor's carbon has no sink in the model's main runs, so any that stays shuts the face, and limits the growth by assumption. A lack of deposition by the precursor alone, or a window's upper end, is therefore no sign that it's stable. In the other limit, if its carbon can also become graphite with no barrier, which may be too easy, the precursor alone first goes on depositing at 625 °C in rev-vdW-DF2."}, {"member": "Mo(N(CH3)2)4", "note": "None up to 923 K in rev-vdW-DF2, r²SCAN+rVV10, optB88-vdW and RPBE. The precursor's carbon has no sink in the model's main runs, so any that stays shuts the face, and limits the growth by assumption. A lack of deposition by the precursor alone, or a window's upper end, is therefore no sign that it's stable. In the other limit, if its carbon can also become graphite with no barrier, which may be too easy, the precursor alone first goes on depositing at 525 °C in rev-vdW-DF2."}, {"member": "Mo(acac)3", "note": "None up to 923 K in rev-vdW-DF2, r²SCAN+rVV10, optB88-vdW and RPBE. As the precursor lands, a ligand already lets go of much of its hold on the metal, so its binding includes that, and its first barriers aren't those of the whole molecule. Whether a search finds such a form is partly chance, and can make similar precursors' binding differ by over 2 eV. The precursor's carbon has no sink in the model's main runs, so any that stays shuts the face, and limits the growth by assumption. A lack of deposition by the precursor alone, or a window's upper end, is therefore no sign that it's stable. In the other limit, if its carbon can also become graphite with no barrier, which may be too easy, the precursor alone first goes on depositing at 625 °C in rev-vdW-DF2."}, {"member": "MoBr4", "note": "With shared crowding, none. The cycles already deposit from 373 K in rev-vdW-DF2 (solid MoSi2), 423 K in r²SCAN+rVV10 (solid MoSi2), 373 K in optB88-vdW (solid Mo5Si3) and 323 K in RPBE (solid MoSi2), and only the favouring of that solid keeps this from counting. How much of it would form wasn't calculated. At 350 °C rev-vdW-DF2 favours solid Si after SiH4, by 2.70 eV an atom. The model keeps such atoms on top, for another dose to remove, so a real film may be less pure, or that solid. MoBr3 leaves as fast as its vapour pressure in the model allows at 400 °C in r²SCAN+rVV10. That rate is an upper bound, and the pressure can be several powers of ten off, so any etching, onset or end of growth there is unsure.", "rev-vdW-DF2": 573.0, "r²SCAN+rVV10": 623.0, "optB88-vdW": 523.0, "RPBE": 373.0}, {"member": "MoCl4", "note": "With shared crowding, none. The cycles already deposit from 398 K in rev-vdW-DF2 (solid MoSi2), 323 K in r²SCAN+rVV10 (solid Si), 373 K in optB88-vdW (solid MoSi2) and 323 K in RPBE (solid MoSi2), and only the favouring of that solid keeps this from counting. How much of it would form wasn't calculated. At 400 °C rev-vdW-DF2 favours solid Si after SiH4, by 2.79 eV an atom. The model keeps such atoms on top, for another dose to remove, so a real film may be less pure, or that solid. MoCl3 leaves as fast as its vapour pressure in the model allows at 350 °C in rev-vdW-DF2; 350 to 400 °C in r²SCAN+rVV10; 375 to 400 °C in optB88-vdW. That rate is an upper bound, and the pressure can be several powers of ten off, so any etching, onset or end of growth there is unsure. At 150 to 175 °C in RPBE the cycles don't settle, but swing, and their mean is given. Such swings need the model's uniform layer, and may not be real.", "rev-vdW-DF2": 673.0, "r²SCAN+rVV10": 773.0, "optB88-vdW": 623.0, "RPBE": 598.0}, {"member": "MoCl5", "note": "With shared crowding, 773 K. The cycles already deposit from 323 K in optB88-vdW (solid MoSi2), and only the favouring of that solid keeps this from counting. How much of it would form wasn't calculated. At 250 °C rev-vdW-DF2 favours solid MoCl2 after MoCl5, by 0.47 eV an atom; and Si after SiH4, by 2.67 eV an atom. The model keeps such atoms on top, for another dose to remove, so a real film may be less pure, or that solid. MoCl4 leaves as fast as its vapour pressure in the model allows at 50 to 75 °C in optB88-vdW. That rate is an upper bound, and the pressure can be several powers of ten off, so any etching, onset or end of growth there is unsure. ", "rev-vdW-DF2": 348.0, "r²SCAN+rVV10": 348.0, "optB88-vdW": 373.0, "RPBE": 348.0}, {"member": "MoCp2Cl2", "note": "None up to 923 K in rev-vdW-DF2, r²SCAN+rVV10, optB88-vdW and RPBE. As the precursor lands, a ligand already lets go of much of its hold on the metal, so its binding includes that, and its first barriers aren't those of the whole molecule. Whether a search finds such a form is partly chance, and can make similar precursors' binding differ by over 2 eV. The precursor's carbon has no sink in the model's main runs, so any that stays shuts the face, and limits the growth by assumption. A lack of deposition by the precursor alone, or a window's upper end, is therefore no sign that it's stable. In the other limit, if its carbon can also become graphite with no barrier, which may be too easy, the precursor alone first goes on depositing at 400 °C in rev-vdW-DF2."}, {"member": "MoF5", "note": "With shared crowding, none. The cycles already deposit from 323 K in rev-vdW-DF2 (solid MoSi2), 323 K in r²SCAN+rVV10 (solid MoSi2) and 323 K in optB88-vdW (solid MoSi2), and only the favouring of that solid keeps this from counting. How much of it would form wasn't calculated. At 250 °C rev-vdW-DF2 favours solid Si after SiH4, by 2.54 eV an atom. The model keeps such atoms on top, for another dose to remove, so a real film may be less pure, or that solid. That rate is an upper bound, and the pressure can be several powers of ten off, so any etching, onset or end of growth there is unsure.", "rev-vdW-DF2": 348.0, "r²SCAN+rVV10": 398.0, "optB88-vdW": 348.0, "RPBE": 423.0}, {"member": "MoF6", "note": "With shared crowding, none. The cycles already deposit from 323 K in rev-vdW-DF2 (solid MoSi2), 323 K in optB88-vdW (solid Mo5Si3) and 323 K in RPBE (solid Mo3Si), and only the favouring of that solid keeps this from counting. How much of it would form wasn't calculated. At 250 °C rev-vdW-DF2 favours solid Si after SiH4, by 2.54 eV an atom. The model keeps such atoms on top, for another dose to remove, so a real film may be less pure, or that solid. MoF5 leaves as fast as its vapour pressure in the model allows at 50 to 75 °C in r²SCAN+rVV10. That rate is an upper bound, and the pressure can be several powers of ten off, so any etching, onset or end of growth there is unsure. At 50 °C in RPBE the cycles don't settle, but swing, and their mean is given. Such swings need the model's uniform layer, and may not be real.", "rev-vdW-DF2": 348.0, "r²SCAN+rVV10": 398.0, "optB88-vdW": 348.0, "RPBE": 348.0}, {"member": "MoI4", "note": "With shared crowding, none. The cycles already deposit from 323 K in rev-vdW-DF2 (solid MoSi2), 323 K in r²SCAN+rVV10 (solid MoSi2), 323 K in optB88-vdW (solid MoSi2) and 323 K in RPBE (solid MoSi2), and only the favouring of that solid keeps this from counting. How much of it would form wasn't calculated. MoI3 leaves as fast as its vapour pressure in the model allows at 400 to 425 °C in rev-vdW-DF2; 425 to 525 °C in r²SCAN+rVV10; 425 to 450 °C in optB88-vdW. That rate is an upper bound, and the pressure can be several powers of ten off, so any etching, onset or end of growth there is unsure. In rev-vdW-DF2 MoI4's dose is over 10,000 times its vapour pressure at 50 to 75 °C, so it would probably just condense there. The model doesn't let it, so any growth there may be false.", "rev-vdW-DF2": 598.0, "r²SCAN+rVV10": 798.0, "optB88-vdW": 523.0, "RPBE": 448.0}, {"member": "MoO2(acac)2", "note": "None up to 923 K in rev-vdW-DF2, r²SCAN+rVV10, optB88-vdW and RPBE. The precursor's carbon has no sink in the model's main runs, so any that stays shuts the face, and limits the growth by assumption. A lack of deposition by the precursor alone, or a window's upper end, is therefore no sign that it's stable. In the other limit, if its carbon can also become graphite with no barrier, which may be too easy, the precursor alone first goes on depositing at 625 °C in rev-vdW-DF2."}, {"member": "MoO2Br2", "note": "None up to 923 K in rev-vdW-DF2, r²SCAN+rVV10 and optB88-vdW. The cycles already deposit from 798 K in RPBE (solid Mo3Si), and only the favouring of that solid keeps this from counting. How much of it would form wasn't calculated. SiO leaves as fast as its vapour pressure in the model allows at 525 to 550 °C in RPBE. That rate is an upper bound, and the pressure can be several powers of ten off, so any etching, onset or end of growth there is unsure. Near or below the simulated amounts of O*, DFT's layers rebuild the face or react, so their saturation is unsure, and a real face may go on reacting."}, {"member": "MoO2Cl2", "note": "None up to 923 K in rev-vdW-DF2, r²SCAN+rVV10 and optB88-vdW. The cycles already deposit from 798 K in RPBE (solid Mo3Si), and only the favouring of that solid keeps this from counting. How much of it would form wasn't calculated. SiO leaves as fast as its vapour pressure in the model allows at 525 to 550 °C in RPBE. That rate is an upper bound, and the pressure can be several powers of ten off, so any etching, onset or end of growth there is unsure. Near or below the simulated amounts of O*, DFT's layers rebuild the face or react, so their saturation is unsure, and a real face may go on reacting."}, {"member": "MoO2F2", "note": "None up to 923 K in rev-vdW-DF2, r²SCAN+rVV10 and optB88-vdW. The cycles already deposit from 748 K in RPBE (solid SiO2), and only the favouring of that solid keeps this from counting. How much of it would form wasn't calculated. MoO2F or SiO leaves as fast as its vapour pressure in the model allows at 525 to 550 °C in rev-vdW-DF2; 550 to 575 °C in optB88-vdW; 475 and 525 °C in RPBE. That rate is an upper bound, and the pressure can be several powers of ten off, so any etching, onset or end of growth there is unsure. Near or below the simulated amounts of O*, DFT's layers rebuild the face or react, so their saturation is unsure, and a real face may go on reacting.", "RPBE": 798.0}, {"member": "MoO2I2", "note": "None up to 923 K in rev-vdW-DF2, r²SCAN+rVV10 and optB88-vdW. The cycles already deposit from 798 K in RPBE (solid Mo3Si), and only the favouring of that solid keeps this from counting. How much of it would form wasn't calculated. SiO leaves as fast as its vapour pressure in the model allows at 525 to 550 °C in RPBE. That rate is an upper bound, and the pressure can be several powers of ten off, so any etching, onset or end of growth there is unsure. In rev-vdW-DF2 MoO2I2's dose is over 10,000 times its vapour pressure at 50 to 75 °C, so it would probably just condense there. The model doesn't let it, so any growth there may be false. Near or below the simulated amounts of O*, DFT's layers rebuild the face or react, so their saturation is unsure, and a real face may go on reacting."}, {"member": "MoOCl3", "note": "None up to 923 K in r²SCAN+rVV10. With shared crowding, 873 K. The cycles already deposit from 398 K in rev-vdW-DF2 (solid MoSi2), 323 K in optB88-vdW (solid Si) and 323 K in RPBE (solid MoSi2), and only the favouring of that solid keeps this from counting. How much of it would form wasn't calculated. MoCl3 or MoCl4 or MoOCl2 leaves as fast as its vapour pressure in the model allows at 300 °C in rev-vdW-DF2; 50 to 150 and 350 to 375 °C in optB88-vdW. That rate is an upper bound, and the pressure can be several powers of ten off, so any etching, onset or end of growth there is unsure. At 75 °C in r²SCAN+rVV10; 50 °C in optB88-vdW; 125 to 150 °C in RPBE the cycles don't settle, but swing, and their mean is given. Such swings need the model's uniform layer, and may not be real. Near or below the simulated amounts of O*, DFT's layers rebuild the face or react, so their saturation is unsure, and a real face may go on reacting.", "rev-vdW-DF2": 898.0, "optB88-vdW": 898.0, "RPBE": 698.0}, {"member": "MoOCl4", "note": "None up to 923 K in rev-vdW-DF2, r²SCAN+rVV10 and optB88-vdW. MoOCl3 or SiO leaves as fast as its vapour pressure in the model allows at 50 °C in optB88-vdW; 525 °C in RPBE. That rate is an upper bound, and the pressure can be several powers of ten off, so any etching, onset or end of growth there is unsure. Near or below the simulated amounts of O*, DFT's layers rebuild the face or react, so their saturation is unsure, and a real face may go on reacting.", "RPBE": 798.0}, {"member": "MoOF4", "note": "With shared crowding, none. The cycles already deposit from 323 K in rev-vdW-DF2 (solid MoSi2), 323 K in r²SCAN+rVV10 (solid MoSi2) and 323 K in optB88-vdW (solid SiO2), and only the favouring of that solid keeps this from counting. How much of it would form wasn't calculated. At 250 °C rev-vdW-DF2 favours solid MoO2 after MoOF4, by 0.12 eV an atom; and Si after SiH4, by 2.68 eV an atom. The model keeps such atoms on top, for another dose to remove, so a real film may be less pure, or that solid. That rate is an upper bound, and the pressure can be several powers of ten off, so any etching, onset or end of growth there is unsure. At 50 °C in rev-vdW-DF2; 50 °C in optB88-vdW the cycles don't settle, but swing, and their mean is given. Such swings need the model's uniform layer, and may not be real.", "rev-vdW-DF2": 373.0, "r²SCAN+rVV10": 398.0, "optB88-vdW": 348.0, "RPBE": 373.0}]}, {"quantity": "the lowest temperature at which the precursor by itself goes on depositing its metal, or a carbide, nitride, oxide or phosphide of it, in K", "methods_and_checks": ["Our own mean-field simulations of thermal ALD on one face of the film, every 25 °C from 50 to 650 °C, with rate constants from plane-wave DFT: rev-vdW-DF2's structures and vibrations, and each functional's single points. The model has only the film's own surface and buries free carbon only where a quantity says so, so it can miss the decomposition that ends a real window. It assumes that by-products never return, so that an uphill cycle can run, that a dose of Si or B limits itself, and that just one layer of a compound film can react in a cycle, and mixes freely. It also assumes that H and a co-reactant's own species don't crowd the precursor's, though in DFT's layers they do. Many windows rest on that, so a note gives rev-vdW-DF2's value with shared crowding where it differs. Each cycle has its own list of steps, whose choice can change a carbon-bearing precursor's growth hundreds of times, and decide whether there is any. A full layer can jam, since a step's products need their whole size in it, which can give a false lack of growth. Growth can be very sensitive to those sizes: making one residue 7% smaller cut one cycle's a hundredfold, and giving fragments that differ only in H their own sizes, in place of one, moved some onsets by over 200 K, in several functionals alike. Growth counts as the film's where it's near its composition, the precursor doesn't go on depositing with its residues, and no one foreign solid stays favoured, with over one atom a nm² of its foreign elements on the face, through all the doses (in unlimited growth, the precursor's) of the last cycle, or of most of the last ones where they swing. One usually is after some dose, so a real film may be impure. Growth doesn't count as self-limited where a longer dose of the precursor, or of a co-reactant with Al or Zn, was found to raise the deposit steeply, to several layers. All four functionals put every checked deposition from a halide, a carbonyl or RuO4 too far uphill, by about half of its enthalpy's mean size, so a lack of growth, or etching, may be false even where they agree. This model missed our pass mark against published processes (70% of each outcome right, and temperatures within 50 K, better than guessing their median and 75% in order). So did an earlier version, whose cases guided its changes. It ran at its own doses, on flat faces, and is fitted to no case, but wasn't built blind to any. Growth counted, self-limited or not, at any temperature that the paper tried, unless one foreign solid stayed favoured. The figures are rev-vdW-DF2's. Its new cases are too few for a pass. Of 6 processes that grew the metal, it grew it in 3, but all of those are just old cases with one more dose. In 6 that grew an oxide or a nitride, it grew no metal, but nothing else either. For 7 precursors, its temperatures of decomposition were a mean 219 K from the published ones (42% of the absolute temperature; +162 K with its sign), or 120 K (23%; +40 K) if their carbon can become graphite, against 85 K for guessing their median. Many of the published ones are only upper bounds, and one is disputed. On the old cases, which are no test of the changes, it grew the metal in 19 of the 24 that did (RPBE in 4, and rev-vdW-DF2 in 2 if every adsorbate crowds every other), and wrongly in 3 of the 11 that didn't. It was off by 78 K (16%; +58 K) in 18 lowest reported temperatures of growth, against 47 K for guessing, and by 267 K (50%; +255 K) in 8 of decomposition, or 126 K (24%; +37 K) with graphite, against 86 K. Temperatures outside 50 to 650 °C count as those ends, and without graphite 9 of the 15 precursors didn't decompose below 650 °C. Most of the processes that grew the metal burn the ligands of Ru, Rh or Ir, and none confirms the model's growth from a chloride, or of a silicide or an aluminide. The model also missed our pass mark on published processes for Co, Cu, Ni, Pt, W and four nitrides, with no silicide or aluminide among them. They were listed beforehand, but the model was then changed after runs on closely related cycles, and a few weren't calculated. In rev-vdW-DF2 it grew the metal in 13 of 15 that did (7 if every adsorbate crowds every other, and 4 in RPBE), though two of those were only a Cu precursor's own decomposition. The count stayed at 13 until more of nitrogen's steps were added, which made it 14, but that came after these results had been seen, so the gain is no test. It grew the metal in just 2 of 12 more that had been set aside as poorer tests. It grew a conducting nitride in 2 of 10 that did, and only from 450 °C. Of 28 that gave an oxide, another nitride or nothing, it wrongly grew the conductor in 11 (4 with that crowding), and nothing in 14. With O₂ or O₃ as the only co-reactant, all 12 processes of Co, Cu, Ni and W really gave oxides, but it gave the metal in 7. It was off by a mean 122 K (23% of the absolute temperature; +89 K with its sign) in 11 lowest reported temperatures of growth, most of all on the nitrides, against 79 K for guessing their median. In 11 temperatures of decomposition, many only bounds and none on Cu or Ni, it was off by 264 K (51%; +264 K), or 135 K (26%; +84 K) with graphite, against 66 K. Those figures count as 650 °C the 2 that didn't grow below that, and the 7 that didn't decompose (1 with graphite)."], "members": [{"member": "Mo((CH3)3CN)2(N(CH3)2)2", "note": "No temperature can be given in rev-vdW-DF2, r²SCAN+rVV10, optB88-vdW and RPBE. The precursor's carbon has no sink in the model's main runs, so any that stays shuts the face, and limits the growth by assumption. A lack of deposition by the precursor alone, or a window's upper end, is therefore no sign that it's stable. In the other limit, if its carbon can also become graphite with no barrier, which may be too easy, the precursor alone first goes on depositing at 550 °C in rev-vdW-DF2. Near or below the simulated amounts of C*, DFT's layers rebuild the face or react, so their saturation is unsure, and a real face may go on reacting."}, {"member": "Mo((CH3)3CN)2Cl2", "note": "No temperature can be given in rev-vdW-DF2, r²SCAN+rVV10, optB88-vdW and RPBE. The precursor's carbon has no sink in the model's main runs, so any that stays shuts the face, and limits the growth by assumption. A lack of deposition by the precursor alone, or a window's upper end, is therefore no sign that it's stable. In the other limit, if its carbon can also become graphite with no barrier, which may be too easy, the precursor alone first goes on depositing at 625 °C in rev-vdW-DF2."}, {"member": "Mo(N(CH3)2)4", "note": "No temperature can be given in rev-vdW-DF2, r²SCAN+rVV10, optB88-vdW and RPBE. The precursor's carbon has no sink in the model's main runs, so any that stays shuts the face, and limits the growth by assumption. A lack of deposition by the precursor alone, or a window's upper end, is therefore no sign that it's stable. In the other limit, if its carbon can also become graphite with no barrier, which may be too easy, the precursor alone first goes on depositing at 525 °C in rev-vdW-DF2."}, {"member": "Mo(acac)3", "note": "No temperature can be given in rev-vdW-DF2, r²SCAN+rVV10, optB88-vdW and RPBE. As the precursor lands, a ligand already lets go of much of its hold on the metal, so its binding includes that, and its first barriers aren't those of the whole molecule. Whether a search finds such a form is partly chance, and can make similar precursors' binding differ by over 2 eV. The precursor's carbon has no sink in the model's main runs, so any that stays shuts the face, and limits the growth by assumption. A lack of deposition by the precursor alone, or a window's upper end, is therefore no sign that it's stable. In the other limit, if its carbon can also become graphite with no barrier, which may be too easy, the precursor alone first goes on depositing at 625 °C in rev-vdW-DF2."}, {"member": "MoBr4", "note": "None up to 923 K in RPBE.", "rev-vdW-DF2": 723.0, "optB88-vdW": 748.0}, {"member": "MoCl4", "note": "None up to 923 K in rev-vdW-DF2, r²SCAN+rVV10, optB88-vdW and RPBE."}, {"member": "MoCl5", "note": "None up to 923 K in rev-vdW-DF2, r²SCAN+rVV10, optB88-vdW and RPBE. MoCl4 leaves as fast as its vapour pressure in the model allows at 50 °C in optB88-vdW. That rate is an upper bound, and the pressure can be several powers of ten off, so any etching, onset or end of growth there is unsure."}, {"member": "MoCp2Cl2", "note": "No temperature can be given in rev-vdW-DF2, r²SCAN+rVV10, optB88-vdW and RPBE. As the precursor lands, a ligand already lets go of much of its hold on the metal, so its binding includes that, and its first barriers aren't those of the whole molecule. Whether a search finds such a form is partly chance, and can make similar precursors' binding differ by over 2 eV. The precursor's carbon has no sink in the model's main runs, so any that stays shuts the face, and limits the growth by assumption. A lack of deposition by the precursor alone, or a window's upper end, is therefore no sign that it's stable. In the other limit, if its carbon can also become graphite with no barrier, which may be too easy, the precursor alone first goes on depositing at 400 °C in rev-vdW-DF2."}, {"member": "MoF5", "note": "None up to 923 K in rev-vdW-DF2 and RPBE. That rate is an upper bound, and the pressure can be several powers of ten off, so any etching, onset or end of growth there is unsure.", "r²SCAN+rVV10": 448.0, "optB88-vdW": 423.0}, {"member": "MoF6", "note": "None up to 923 K in rev-vdW-DF2, r²SCAN+rVV10, optB88-vdW and RPBE."}, {"member": "MoI4", "note": "MoI3 leaves as fast as its vapour pressure in the model allows at 400 to 425 °C in rev-vdW-DF2; 425 to 525 °C in r²SCAN+rVV10; 425 to 450 °C in optB88-vdW. That rate is an upper bound, and the pressure can be several powers of ten off, so any etching, onset or end of growth there is unsure. In rev-vdW-DF2 MoI4's dose is over 10,000 times its vapour pressure at 50 to 75 °C, so it would probably just condense there. The model doesn't let it, so any growth there may be false.", "rev-vdW-DF2": 523.0, "r²SCAN+rVV10": 623.0, "optB88-vdW": 548.0, "RPBE": 448.0}, {"member": "MoO2(acac)2", "note": "No temperature can be given in rev-vdW-DF2, r²SCAN+rVV10, optB88-vdW and RPBE. The precursor's carbon has no sink in the model's main runs, so any that stays shuts the face, and limits the growth by assumption. A lack of deposition by the precursor alone, or a window's upper end, is therefore no sign that it's stable. In the other limit, if its carbon can also become graphite with no barrier, which may be too easy, the precursor alone first goes on depositing at 625 °C in rev-vdW-DF2."}, {"member": "MoO2Br2", "note": "None up to 923 K in rev-vdW-DF2, r²SCAN+rVV10, optB88-vdW and RPBE. Near or below the simulated amounts of O*, DFT's layers rebuild the face or react, so their saturation is unsure, and a real face may go on reacting."}, {"member": "MoO2Cl2", "note": "None up to 923 K in rev-vdW-DF2, r²SCAN+rVV10, optB88-vdW and RPBE. Near or below the simulated amounts of O*, DFT's layers rebuild the face or react, so their saturation is unsure, and a real face may go on reacting."}, {"member": "MoO2F2", "note": "None up to 923 K in rev-vdW-DF2, r²SCAN+rVV10, optB88-vdW and RPBE. Near or below the simulated amounts of O*, DFT's layers rebuild the face or react, so their saturation is unsure, and a real face may go on reacting."}, {"member": "MoO2I2", "note": "None up to 923 K in rev-vdW-DF2, r²SCAN+rVV10, optB88-vdW and RPBE. In rev-vdW-DF2 MoO2I2's dose is over 10,000 times its vapour pressure at 50 to 75 °C, so it would probably just condense there. The model doesn't let it, so any growth there may be false. Near or below the simulated amounts of O*, DFT's layers rebuild the face or react, so their saturation is unsure, and a real face may go on reacting."}, {"member": "MoOCl3", "note": "None up to 923 K in r²SCAN+rVV10, optB88-vdW and RPBE. MoCl3 or MoCl4 or MoOCl2 leaves as fast as its vapour pressure in the model allows at 50 to 150 and 350 to 375 °C in optB88-vdW. That rate is an upper bound, and the pressure can be several powers of ten off, so any etching, onset or end of growth there is unsure. Near or below the simulated amounts of O*, DFT's layers rebuild the face or react, so their saturation is unsure, and a real face may go on reacting.", "rev-vdW-DF2": 648.0}, {"member": "MoOCl4", "note": "None up to 923 K in rev-vdW-DF2, r²SCAN+rVV10, optB88-vdW and RPBE. Near or below the simulated amounts of O*, DFT's layers rebuild the face or react, so their saturation is unsure, and a real face may go on reacting."}, {"member": "MoOF4", "note": "None up to 923 K in rev-vdW-DF2, r²SCAN+rVV10, optB88-vdW and RPBE."}]}, {"quantity": "the lowest temperature at which one dose of the precursor by itself leaves a C atom a nm² in broken ligands, in K", "methods_and_checks": ["Our own mean-field simulations of thermal ALD on one face of the film, every 25 °C from 50 to 650 °C, with rate constants from plane-wave DFT: rev-vdW-DF2's structures and vibrations, and each functional's single points. The model has only the film's own surface and buries free carbon only where a quantity says so, so it can miss the decomposition that ends a real window. It assumes that by-products never return, so that an uphill cycle can run, that a dose of Si or B limits itself, and that just one layer of a compound film can react in a cycle, and mixes freely. It also assumes that H and a co-reactant's own species don't crowd the precursor's, though in DFT's layers they do. Many windows rest on that, so a note gives rev-vdW-DF2's value with shared crowding where it differs. Each cycle has its own list of steps, whose choice can change a carbon-bearing precursor's growth hundreds of times, and decide whether there is any. A full layer can jam, since a step's products need their whole size in it, which can give a false lack of growth. Growth can be very sensitive to those sizes: making one residue 7% smaller cut one cycle's a hundredfold, and giving fragments that differ only in H their own sizes, in place of one, moved some onsets by over 200 K, in several functionals alike. Growth counts as the film's where it's near its composition, the precursor doesn't go on depositing with its residues, and no one foreign solid stays favoured, with over one atom a nm² of its foreign elements on the face, through all the doses (in unlimited growth, the precursor's) of the last cycle, or of most of the last ones where they swing. One usually is after some dose, so a real film may be impure. Growth doesn't count as self-limited where a longer dose of the precursor, or of a co-reactant with Al or Zn, was found to raise the deposit steeply, to several layers. All four functionals put every checked deposition from a halide, a carbonyl or RuO4 too far uphill, by about half of its enthalpy's mean size, so a lack of growth, or etching, may be false even where they agree. This model missed our pass mark against published processes (70% of each outcome right, and temperatures within 50 K, better than guessing their median and 75% in order). So did an earlier version, whose cases guided its changes. It ran at its own doses, on flat faces, and is fitted to no case, but wasn't built blind to any. Growth counted, self-limited or not, at any temperature that the paper tried, unless one foreign solid stayed favoured. The figures are rev-vdW-DF2's. Its new cases are too few for a pass. Of 6 processes that grew the metal, it grew it in 3, but all of those are just old cases with one more dose. In 6 that grew an oxide or a nitride, it grew no metal, but nothing else either. For 7 precursors, its temperatures of decomposition were a mean 219 K from the published ones (42% of the absolute temperature; +162 K with its sign), or 120 K (23%; +40 K) if their carbon can become graphite, against 85 K for guessing their median. Many of the published ones are only upper bounds, and one is disputed. On the old cases, which are no test of the changes, it grew the metal in 19 of the 24 that did (RPBE in 4, and rev-vdW-DF2 in 2 if every adsorbate crowds every other), and wrongly in 3 of the 11 that didn't. It was off by 78 K (16%; +58 K) in 18 lowest reported temperatures of growth, against 47 K for guessing, and by 267 K (50%; +255 K) in 8 of decomposition, or 126 K (24%; +37 K) with graphite, against 86 K. Temperatures outside 50 to 650 °C count as those ends, and without graphite 9 of the 15 precursors didn't decompose below 650 °C. Most of the processes that grew the metal burn the ligands of Ru, Rh or Ir, and none confirms the model's growth from a chloride, or of a silicide or an aluminide. The model also missed our pass mark on published processes for Co, Cu, Ni, Pt, W and four nitrides, with no silicide or aluminide among them. They were listed beforehand, but the model was then changed after runs on closely related cycles, and a few weren't calculated. In rev-vdW-DF2 it grew the metal in 13 of 15 that did (7 if every adsorbate crowds every other, and 4 in RPBE), though two of those were only a Cu precursor's own decomposition. The count stayed at 13 until more of nitrogen's steps were added, which made it 14, but that came after these results had been seen, so the gain is no test. It grew the metal in just 2 of 12 more that had been set aside as poorer tests. It grew a conducting nitride in 2 of 10 that did, and only from 450 °C. Of 28 that gave an oxide, another nitride or nothing, it wrongly grew the conductor in 11 (4 with that crowding), and nothing in 14. With O₂ or O₃ as the only co-reactant, all 12 processes of Co, Cu, Ni and W really gave oxides, but it gave the metal in 7. It was off by a mean 122 K (23% of the absolute temperature; +89 K with its sign) in 11 lowest reported temperatures of growth, most of all on the nitrides, against 79 K for guessing their median. In 11 temperatures of decomposition, many only bounds and none on Cu or Ni, it was off by 264 K (51%; +264 K), or 135 K (26%; +84 K) with graphite, against 66 K. Those figures count as 650 °C the 2 that didn't grow below that, and the 7 that didn't decompose (1 with graphite)."], "members": [{"member": "Mo((CH3)3CN)2(N(CH3)2)2", "note": "None up to 923 K in RPBE. Perhaps lower in rev-vdW-DF2, r²SCAN+rVV10 and optB88-vdW. The precursor's carbon has no sink in the model's main runs, so any that stays shuts the face, and limits the growth by assumption. A lack of deposition by the precursor alone, or a window's upper end, is therefore no sign that it's stable. In the other limit, if its carbon can also become graphite with no barrier, which may be too easy, the precursor alone first goes on depositing at 550 °C in rev-vdW-DF2. Near or below the simulated amounts of C*, DFT's layers rebuild the face or react, so their saturation is unsure, and a real face may go on reacting.", "rev-vdW-DF2": 323.0, "r²SCAN+rVV10": 323.0, "optB88-vdW": 323.0}, {"member": "Mo((CH3)3CN)2Cl2", "note": "Perhaps lower in rev-vdW-DF2, r²SCAN+rVV10, optB88-vdW and RPBE. The precursor's carbon has no sink in the model's main runs, so any that stays shuts the face, and limits the growth by assumption. A lack of deposition by the precursor alone, or a window's upper end, is therefore no sign that it's stable. In the other limit, if its carbon can also become graphite with no barrier, which may be too easy, the precursor alone first goes on depositing at 625 °C in rev-vdW-DF2.", "rev-vdW-DF2": 323.0, "r²SCAN+rVV10": 323.0, "optB88-vdW": 323.0, "RPBE": 323.0}, {"member": "Mo(N(CH3)2)4", "note": "Perhaps lower in rev-vdW-DF2, r²SCAN+rVV10, optB88-vdW and RPBE. The precursor's carbon has no sink in the model's main runs, so any that stays shuts the face, and limits the growth by assumption. A lack of deposition by the precursor alone, or a window's upper end, is therefore no sign that it's stable. In the other limit, if its carbon can also become graphite with no barrier, which may be too easy, the precursor alone first goes on depositing at 525 °C in rev-vdW-DF2.", "rev-vdW-DF2": 323.0, "r²SCAN+rVV10": 323.0, "optB88-vdW": 323.0, "RPBE": 323.0}, {"member": "Mo(acac)3", "note": "Perhaps lower in RPBE. With shared crowding, 373 K. As the precursor lands, a ligand already lets go of much of its hold on the metal, so its binding includes that, and its first barriers aren't those of the whole molecule. Whether a search finds such a form is partly chance, and can make similar precursors' binding differ by over 2 eV. The precursor's carbon has no sink in the model's main runs, so any that stays shuts the face, and limits the growth by assumption. A lack of deposition by the precursor alone, or a window's upper end, is therefore no sign that it's stable. In the other limit, if its carbon can also become graphite with no barrier, which may be too easy, the precursor alone first goes on depositing at 625 °C in rev-vdW-DF2.", "rev-vdW-DF2": 348.0, "r²SCAN+rVV10": 423.0, "optB88-vdW": 348.0, "RPBE": 323.0}, {"member": "MoCp2Cl2", "note": "Perhaps lower in rev-vdW-DF2, r²SCAN+rVV10, optB88-vdW and RPBE. As the precursor lands, a ligand already lets go of much of its hold on the metal, so its binding includes that, and its first barriers aren't those of the whole molecule. Whether a search finds such a form is partly chance, and can make similar precursors' binding differ by over 2 eV. The precursor's carbon has no sink in the model's main runs, so any that stays shuts the face, and limits the growth by assumption. A lack of deposition by the precursor alone, or a window's upper end, is therefore no sign that it's stable. In the other limit, if its carbon can also become graphite with no barrier, which may be too easy, the precursor alone first goes on depositing at 400 °C in rev-vdW-DF2.", "rev-vdW-DF2": 323.0, "r²SCAN+rVV10": 323.0, "optB88-vdW": 323.0, "RPBE": 323.0}, {"member": "MoO2(acac)2", "note": "Perhaps lower in rev-vdW-DF2, r²SCAN+rVV10, optB88-vdW and RPBE. The precursor's carbon has no sink in the model's main runs, so any that stays shuts the face, and limits the growth by assumption. A lack of deposition by the precursor alone, or a window's upper end, is therefore no sign that it's stable. In the other limit, if its carbon can also become graphite with no barrier, which may be too easy, the precursor alone first goes on depositing at 625 °C in rev-vdW-DF2.", "rev-vdW-DF2": 323.0, "r²SCAN+rVV10": 323.0, "optB88-vdW": 323.0, "RPBE": 323.0}], "agreement": {"margin": 25.0, "all methods but RPBE": {"on_each_member's_sign": {"agree": 6, "disagree": 0}, "on_each_pair's_order": {"agree": 0, "disagree": 0, "too_close_to_tell": 15}}, "all methods": {"on_each_member's_sign": {"agree": 6, "disagree": 0}, "on_each_pair's_order": {"agree": 0, "disagree": 0, "too_close_to_tell": 15}}, "r²SCAN+rVV10 against rev-vdW-DF2": {"on_each_member's_sign": {"agree": 6, "disagree": 0}, "on_each_pair's_order": {"agree": 0, "disagree": 0, "too_close_to_tell": 15}, "mean_difference": 12.5, "mean_absolute_difference_as_percent_of_the_mean_size": 3.8, "mean_absolute_difference_in_changes_between_members_as_percent_of_their_mean_size": null}, "optB88-vdW against rev-vdW-DF2": {"on_each_member's_sign": {"agree": 6, "disagree": 0}, "on_each_pair's_order": {"agree": 0, "disagree": 0, "too_close_to_tell": 15}, "mean_difference": 0.0, "mean_absolute_difference_as_percent_of_the_mean_size": 0.0, "mean_absolute_difference_in_changes_between_members_as_percent_of_their_mean_size": null}, "RPBE against rev-vdW-DF2": {"on_each_member's_sign": {"agree": 5, "disagree": 0}, "on_each_pair's_order": {"agree": 0, "disagree": 0, "too_close_to_tell": 10}, "mean_difference": -5.0, "mean_absolute_difference_as_percent_of_the_mean_size": 1.5, "mean_absolute_difference_in_changes_between_members_as_percent_of_their_mean_size": null}}}, {"quantity": "the lowest temperature at which the precursor by itself goes on depositing if its carbon can also become graphite with no barrier, in K", "methods_and_checks": ["Our own mean-field simulations of thermal ALD on one face of the film, every 25 °C from 50 to 650 °C, with rate constants from plane-wave DFT: rev-vdW-DF2's structures and vibrations, and each functional's single points. The model has only the film's own surface and buries free carbon only where a quantity says so, so it can miss the decomposition that ends a real window. It assumes that by-products never return, so that an uphill cycle can run, that a dose of Si or B limits itself, and that just one layer of a compound film can react in a cycle, and mixes freely. It also assumes that H and a co-reactant's own species don't crowd the precursor's, though in DFT's layers they do. Many windows rest on that, so a note gives rev-vdW-DF2's value with shared crowding where it differs. Each cycle has its own list of steps, whose choice can change a carbon-bearing precursor's growth hundreds of times, and decide whether there is any. A full layer can jam, since a step's products need their whole size in it, which can give a false lack of growth. Growth can be very sensitive to those sizes: making one residue 7% smaller cut one cycle's a hundredfold, and giving fragments that differ only in H their own sizes, in place of one, moved some onsets by over 200 K, in several functionals alike. Growth counts as the film's where it's near its composition, the precursor doesn't go on depositing with its residues, and no one foreign solid stays favoured, with over one atom a nm² of its foreign elements on the face, through all the doses (in unlimited growth, the precursor's) of the last cycle, or of most of the last ones where they swing. One usually is after some dose, so a real film may be impure. Growth doesn't count as self-limited where a longer dose of the precursor, or of a co-reactant with Al or Zn, was found to raise the deposit steeply, to several layers. All four functionals put every checked deposition from a halide, a carbonyl or RuO4 too far uphill, by about half of its enthalpy's mean size, so a lack of growth, or etching, may be false even where they agree. This model missed our pass mark against published processes (70% of each outcome right, and temperatures within 50 K, better than guessing their median and 75% in order). So did an earlier version, whose cases guided its changes. It ran at its own doses, on flat faces, and is fitted to no case, but wasn't built blind to any. Growth counted, self-limited or not, at any temperature that the paper tried, unless one foreign solid stayed favoured. The figures are rev-vdW-DF2's. Its new cases are too few for a pass. Of 6 processes that grew the metal, it grew it in 3, but all of those are just old cases with one more dose. In 6 that grew an oxide or a nitride, it grew no metal, but nothing else either. For 7 precursors, its temperatures of decomposition were a mean 219 K from the published ones (42% of the absolute temperature; +162 K with its sign), or 120 K (23%; +40 K) if their carbon can become graphite, against 85 K for guessing their median. Many of the published ones are only upper bounds, and one is disputed. On the old cases, which are no test of the changes, it grew the metal in 19 of the 24 that did (RPBE in 4, and rev-vdW-DF2 in 2 if every adsorbate crowds every other), and wrongly in 3 of the 11 that didn't. It was off by 78 K (16%; +58 K) in 18 lowest reported temperatures of growth, against 47 K for guessing, and by 267 K (50%; +255 K) in 8 of decomposition, or 126 K (24%; +37 K) with graphite, against 86 K. Temperatures outside 50 to 650 °C count as those ends, and without graphite 9 of the 15 precursors didn't decompose below 650 °C. Most of the processes that grew the metal burn the ligands of Ru, Rh or Ir, and none confirms the model's growth from a chloride, or of a silicide or an aluminide. The model also missed our pass mark on published processes for Co, Cu, Ni, Pt, W and four nitrides, with no silicide or aluminide among them. They were listed beforehand, but the model was then changed after runs on closely related cycles, and a few weren't calculated. In rev-vdW-DF2 it grew the metal in 13 of 15 that did (7 if every adsorbate crowds every other, and 4 in RPBE), though two of those were only a Cu precursor's own decomposition. The count stayed at 13 until more of nitrogen's steps were added, which made it 14, but that came after these results had been seen, so the gain is no test. It grew the metal in just 2 of 12 more that had been set aside as poorer tests. It grew a conducting nitride in 2 of 10 that did, and only from 450 °C. Of 28 that gave an oxide, another nitride or nothing, it wrongly grew the conductor in 11 (4 with that crowding), and nothing in 14. With O₂ or O₃ as the only co-reactant, all 12 processes of Co, Cu, Ni and W really gave oxides, but it gave the metal in 7. It was off by a mean 122 K (23% of the absolute temperature; +89 K with its sign) in 11 lowest reported temperatures of growth, most of all on the nitrides, against 79 K for guessing their median. In 11 temperatures of decomposition, many only bounds and none on Cu or Ni, it was off by 264 K (51%; +264 K), or 135 K (26%; +84 K) with graphite, against 66 K. Those figures count as 650 °C the 2 that didn't grow below that, and the 7 that didn't decompose (1 with graphite)."], "members": [{"member": "Mo((CH3)3CN)2(N(CH3)2)2", "note": "No temperature can be given in RPBE. The precursor's carbon has no sink in the model's main runs, so any that stays shuts the face, and limits the growth by assumption. A lack of deposition by the precursor alone, or a window's upper end, is therefore no sign that it's stable. In the other limit, if its carbon can also become graphite with no barrier, which may be too easy, the precursor alone first goes on depositing at 550 °C in rev-vdW-DF2. Near or below the simulated amounts of C*, DFT's layers rebuild the face or react, so their saturation is unsure, and a real face may go on reacting.", "r²SCAN+rVV10": 873.0}, {"member": "Mo((CH3)3CN)2Cl2", "note": "No temperature can be given in RPBE. With shared crowding, none. The precursor's carbon has no sink in the model's main runs, so any that stays shuts the face, and limits the growth by assumption. A lack of deposition by the precursor alone, or a window's upper end, is therefore no sign that it's stable. In the other limit, if its carbon can also become graphite with no barrier, which may be too easy, the precursor alone first goes on depositing at 625 °C in rev-vdW-DF2.", "rev-vdW-DF2": 898.0, "r²SCAN+rVV10": 873.0, "optB88-vdW": 898.0}, {"member": "Mo(N(CH3)2)4", "note": "No temperature can be given in RPBE. The precursor's carbon has no sink in the model's main runs, so any that stays shuts the face, and limits the growth by assumption. A lack of deposition by the precursor alone, or a window's upper end, is therefore no sign that it's stable. In the other limit, if its carbon can also become graphite with no barrier, which may be too easy, the precursor alone first goes on depositing at 525 °C in rev-vdW-DF2.", "rev-vdW-DF2": 798.0, "r²SCAN+rVV10": 848.0, "optB88-vdW": 798.0}, {"member": "Mo(acac)3", "note": "No temperature can be given in r²SCAN+rVV10 and RPBE. As the precursor lands, a ligand already lets go of much of its hold on the metal, so its binding includes that, and its first barriers aren't those of the whole molecule. Whether a search finds such a form is partly chance, and can make similar precursors' binding differ by over 2 eV. The precursor's carbon has no sink in the model's main runs, so any that stays shuts the face, and limits the growth by assumption. A lack of deposition by the precursor alone, or a window's upper end, is therefore no sign that it's stable. In the other limit, if its carbon can also become graphite with no barrier, which may be too easy, the precursor alone first goes on depositing at 625 °C in rev-vdW-DF2.", "rev-vdW-DF2": 898.0, "optB88-vdW": 898.0}, {"member": "MoCp2Cl2", "note": "As the precursor lands, a ligand already lets go of much of its hold on the metal, so its binding includes that, and its first barriers aren't those of the whole molecule. Whether a search finds such a form is partly chance, and can make similar precursors' binding differ by over 2 eV. The precursor's carbon has no sink in the model's main runs, so any that stays shuts the face, and limits the growth by assumption. A lack of deposition by the precursor alone, or a window's upper end, is therefore no sign that it's stable. In the other limit, if its carbon can also become graphite with no barrier, which may be too easy, the precursor alone first goes on depositing at 400 °C in rev-vdW-DF2.", "rev-vdW-DF2": 673.0, "r²SCAN+rVV10": 548.0, "optB88-vdW": 673.0, "RPBE": 698.0}, {"member": "MoO2(acac)2", "note": "No temperature can be given in r²SCAN+rVV10 and RPBE. The precursor's carbon has no sink in the model's main runs, so any that stays shuts the face, and limits the growth by assumption. A lack of deposition by the precursor alone, or a window's upper end, is therefore no sign that it's stable. In the other limit, if its carbon can also become graphite with no barrier, which may be too easy, the precursor alone first goes on depositing at 625 °C in rev-vdW-DF2.", "rev-vdW-DF2": 898.0, "optB88-vdW": 898.0}]}, {"quantity": "the width of the film's window of self-limited growth up to 400 °C, in K (25 for each temperature in it)", "methods_and_checks": ["Our own mean-field simulations of thermal ALD on one face of the film, every 25 °C from 50 to 650 °C, with rate constants from plane-wave DFT: rev-vdW-DF2's structures and vibrations, and each functional's single points. The model has only the film's own surface and buries free carbon only where a quantity says so, so it can miss the decomposition that ends a real window. It assumes that by-products never return, so that an uphill cycle can run, that a dose of Si or B limits itself, and that just one layer of a compound film can react in a cycle, and mixes freely. It also assumes that H and a co-reactant's own species don't crowd the precursor's, though in DFT's layers they do. Many windows rest on that, so a note gives rev-vdW-DF2's value with shared crowding where it differs. Each cycle has its own list of steps, whose choice can change a carbon-bearing precursor's growth hundreds of times, and decide whether there is any. A full layer can jam, since a step's products need their whole size in it, which can give a false lack of growth. Growth can be very sensitive to those sizes: making one residue 7% smaller cut one cycle's a hundredfold, and giving fragments that differ only in H their own sizes, in place of one, moved some onsets by over 200 K, in several functionals alike. Growth counts as the film's where it's near its composition, the precursor doesn't go on depositing with its residues, and no one foreign solid stays favoured, with over one atom a nm² of its foreign elements on the face, through all the doses (in unlimited growth, the precursor's) of the last cycle, or of most of the last ones where they swing. One usually is after some dose, so a real film may be impure. Growth doesn't count as self-limited where a longer dose of the precursor, or of a co-reactant with Al or Zn, was found to raise the deposit steeply, to several layers. All four functionals put every checked deposition from a halide, a carbonyl or RuO4 too far uphill, by about half of its enthalpy's mean size, so a lack of growth, or etching, may be false even where they agree. This model missed our pass mark against published processes (70% of each outcome right, and temperatures within 50 K, better than guessing their median and 75% in order). So did an earlier version, whose cases guided its changes. It ran at its own doses, on flat faces, and is fitted to no case, but wasn't built blind to any. Growth counted, self-limited or not, at any temperature that the paper tried, unless one foreign solid stayed favoured. The figures are rev-vdW-DF2's. Its new cases are too few for a pass. Of 6 processes that grew the metal, it grew it in 3, but all of those are just old cases with one more dose. In 6 that grew an oxide or a nitride, it grew no metal, but nothing else either. For 7 precursors, its temperatures of decomposition were a mean 219 K from the published ones (42% of the absolute temperature; +162 K with its sign), or 120 K (23%; +40 K) if their carbon can become graphite, against 85 K for guessing their median. Many of the published ones are only upper bounds, and one is disputed. On the old cases, which are no test of the changes, it grew the metal in 19 of the 24 that did (RPBE in 4, and rev-vdW-DF2 in 2 if every adsorbate crowds every other), and wrongly in 3 of the 11 that didn't. It was off by 78 K (16%; +58 K) in 18 lowest reported temperatures of growth, against 47 K for guessing, and by 267 K (50%; +255 K) in 8 of decomposition, or 126 K (24%; +37 K) with graphite, against 86 K. Temperatures outside 50 to 650 °C count as those ends, and without graphite 9 of the 15 precursors didn't decompose below 650 °C. Most of the processes that grew the metal burn the ligands of Ru, Rh or Ir, and none confirms the model's growth from a chloride, or of a silicide or an aluminide. The model also missed our pass mark on published processes for Co, Cu, Ni, Pt, W and four nitrides, with no silicide or aluminide among them. They were listed beforehand, but the model was then changed after runs on closely related cycles, and a few weren't calculated. In rev-vdW-DF2 it grew the metal in 13 of 15 that did (7 if every adsorbate crowds every other, and 4 in RPBE), though two of those were only a Cu precursor's own decomposition. The count stayed at 13 until more of nitrogen's steps were added, which made it 14, but that came after these results had been seen, so the gain is no test. It grew the metal in just 2 of 12 more that had been set aside as poorer tests. It grew a conducting nitride in 2 of 10 that did, and only from 450 °C. Of 28 that gave an oxide, another nitride or nothing, it wrongly grew the conductor in 11 (4 with that crowding), and nothing in 14. With O₂ or O₃ as the only co-reactant, all 12 processes of Co, Cu, Ni and W really gave oxides, but it gave the metal in 7. It was off by a mean 122 K (23% of the absolute temperature; +89 K with its sign) in 11 lowest reported temperatures of growth, most of all on the nitrides, against 79 K for guessing their median. In 11 temperatures of decomposition, many only bounds and none on Cu or Ni, it was off by 264 K (51%; +264 K), or 135 K (26%; +84 K) with graphite, against 66 K. Those figures count as 650 °C the 2 that didn't grow below that, and the 7 that didn't decompose (1 with graphite)."], "members": [{"member": "Mo((CH3)3CN)2(N(CH3)2)2", "note": "The precursor's carbon has no sink in the model's main runs, so any that stays shuts the face, and limits the growth by assumption. A lack of deposition by the precursor alone, or a window's upper end, is therefore no sign that it's stable. In the other limit, if its carbon can also become graphite with no barrier, which may be too easy, the precursor alone first goes on depositing at 550 °C in rev-vdW-DF2. Near or below the simulated amounts of C*, DFT's layers rebuild the face or react, so their saturation is unsure, and a real face may go on reacting.", "rev-vdW-DF2": 0.0, "r²SCAN+rVV10": 0.0, "optB88-vdW": 0.0, "RPBE": 0.0}, {"member": "Mo((CH3)3CN)2Cl2", "note": "The precursor's carbon has no sink in the model's main runs, so any that stays shuts the face, and limits the growth by assumption. A lack of deposition by the precursor alone, or a window's upper end, is therefore no sign that it's stable. In the other limit, if its carbon can also become graphite with no barrier, which may be too easy, the precursor alone first goes on depositing at 625 °C in rev-vdW-DF2.", "rev-vdW-DF2": 0.0, "r²SCAN+rVV10": 0.0, "optB88-vdW": 0.0, "RPBE": 0.0}, {"member": "Mo(N(CH3)2)4", "note": "The precursor's carbon has no sink in the model's main runs, so any that stays shuts the face, and limits the growth by assumption. A lack of deposition by the precursor alone, or a window's upper end, is therefore no sign that it's stable. In the other limit, if its carbon can also become graphite with no barrier, which may be too easy, the precursor alone first goes on depositing at 525 °C in rev-vdW-DF2.", "rev-vdW-DF2": 0.0, "r²SCAN+rVV10": 0.0, "optB88-vdW": 0.0, "RPBE": 0.0}, {"member": "Mo(acac)3", "note": "As the precursor lands, a ligand already lets go of much of its hold on the metal, so its binding includes that, and its first barriers aren't those of the whole molecule. Whether a search finds such a form is partly chance, and can make similar precursors' binding differ by over 2 eV. The precursor's carbon has no sink in the model's main runs, so any that stays shuts the face, and limits the growth by assumption. A lack of deposition by the precursor alone, or a window's upper end, is therefore no sign that it's stable. In the other limit, if its carbon can also become graphite with no barrier, which may be too easy, the precursor alone first goes on depositing at 625 °C in rev-vdW-DF2.", "rev-vdW-DF2": 0.0, "r²SCAN+rVV10": 0.0, "optB88-vdW": 0.0, "RPBE": 0.0}, {"member": "MoBr4", "note": "With shared crowding, 0 K. At 350 °C rev-vdW-DF2 favours solid Si after SiH4, by 2.70 eV an atom. The model keeps such atoms on top, for another dose to remove, so a real film may be less pure, or that solid. MoBr3 leaves as fast as its vapour pressure in the model allows at 400 °C in r²SCAN+rVV10. That rate is an upper bound, and the pressure can be several powers of ten off, so any etching, onset or end of growth there is unsure.", "rev-vdW-DF2": 125.0, "optB88-vdW": 175.0, "RPBE": 325.0}, {"member": "MoCl4", "note": "With shared crowding, 0 K. At 400 °C rev-vdW-DF2 favours solid Si after SiH4, by 2.79 eV an atom. The model keeps such atoms on top, for another dose to remove, so a real film may be less pure, or that solid. MoCl3 leaves as fast as its vapour pressure in the model allows at 350 °C in rev-vdW-DF2; 350 to 400 °C in r²SCAN+rVV10; 375 to 400 °C in optB88-vdW. That rate is an upper bound, and the pressure can be several powers of ten off, so any etching, onset or end of growth there is unsure. At 150 to 175 °C in RPBE the cycles don't settle, but swing, and their mean is given. Such swings need the model's uniform layer, and may not be real.", "rev-vdW-DF2": 25.0, "r²SCAN+rVV10": 0.0}, {"member": "MoCl5", "note": "With shared crowding, 0 K. At 250 °C rev-vdW-DF2 favours solid MoCl2 after MoCl5, by 0.47 eV an atom; and Si after SiH4, by 2.67 eV an atom. The model keeps such atoms on top, for another dose to remove, so a real film may be less pure, or that solid. MoCl4 leaves as fast as its vapour pressure in the model allows at 50 to 75 °C in optB88-vdW. That rate is an upper bound, and the pressure can be several powers of ten off, so any etching, onset or end of growth there is unsure. ", "rev-vdW-DF2": 350.0, "r²SCAN+rVV10": 350.0, "optB88-vdW": 325.0, "RPBE": 350.0}, {"member": "MoCp2Cl2", "note": "As the precursor lands, a ligand already lets go of much of its hold on the metal, so its binding includes that, and its first barriers aren't those of the whole molecule. Whether a search finds such a form is partly chance, and can make similar precursors' binding differ by over 2 eV. The precursor's carbon has no sink in the model's main runs, so any that stays shuts the face, and limits the growth by assumption. A lack of deposition by the precursor alone, or a window's upper end, is therefore no sign that it's stable. In the other limit, if its carbon can also become graphite with no barrier, which may be too easy, the precursor alone first goes on depositing at 400 °C in rev-vdW-DF2.", "rev-vdW-DF2": 0.0, "r²SCAN+rVV10": 0.0, "optB88-vdW": 0.0, "RPBE": 0.0}, {"member": "MoF5", "note": "With shared crowding, 0 K. At 250 °C rev-vdW-DF2 favours solid Si after SiH4, by 2.54 eV an atom. The model keeps such atoms on top, for another dose to remove, so a real film may be less pure, or that solid. That rate is an upper bound, and the pressure can be several powers of ten off, so any etching, onset or end of growth there is unsure.", "rev-vdW-DF2": 350.0, "r²SCAN+rVV10": 300.0, "optB88-vdW": 350.0, "RPBE": 275.0}, {"member": "MoF6", "note": "With shared crowding, 0 K. At 250 °C rev-vdW-DF2 favours solid Si after SiH4, by 2.54 eV an atom. The model keeps such atoms on top, for another dose to remove, so a real film may be less pure, or that solid. MoF5 leaves as fast as its vapour pressure in the model allows at 50 to 75 °C in r²SCAN+rVV10. That rate is an upper bound, and the pressure can be several powers of ten off, so any etching, onset or end of growth there is unsure. At 50 °C in RPBE the cycles don't settle, but swing, and their mean is given. Such swings need the model's uniform layer, and may not be real.", "rev-vdW-DF2": 350.0, "r²SCAN+rVV10": 300.0, "optB88-vdW": 350.0, "RPBE": 350.0}, {"member": "MoI4", "note": "MoI3 leaves as fast as its vapour pressure in the model allows at 400 to 425 °C in rev-vdW-DF2; 425 to 525 °C in r²SCAN+rVV10; 425 to 450 °C in optB88-vdW. That rate is an upper bound, and the pressure can be several powers of ten off, so any etching, onset or end of growth there is unsure. In rev-vdW-DF2 MoI4's dose is over 10,000 times its vapour pressure at 50 to 75 °C, so it would probably just condense there. The model doesn't let it, so any growth there may be false.", "rev-vdW-DF2": 0.0, "r²SCAN+rVV10": 0.0}, {"member": "MoO2(acac)2", "note": "The precursor's carbon has no sink in the model's main runs, so any that stays shuts the face, and limits the growth by assumption. A lack of deposition by the precursor alone, or a window's upper end, is therefore no sign that it's stable. In the other limit, if its carbon can also become graphite with no barrier, which may be too easy, the precursor alone first goes on depositing at 625 °C in rev-vdW-DF2.", "rev-vdW-DF2": 0.0, "r²SCAN+rVV10": 0.0, "optB88-vdW": 0.0, "RPBE": 0.0}, {"member": "MoO2Br2", "note": "SiO leaves as fast as its vapour pressure in the model allows at 525 to 550 °C in RPBE. That rate is an upper bound, and the pressure can be several powers of ten off, so any etching, onset or end of growth there is unsure. Near or below the simulated amounts of O*, DFT's layers rebuild the face or react, so their saturation is unsure, and a real face may go on reacting.", "rev-vdW-DF2": 0.0, "r²SCAN+rVV10": 0.0, "optB88-vdW": 0.0, "RPBE": 0.0}, {"member": "MoO2Cl2", "note": "SiO leaves as fast as its vapour pressure in the model allows at 525 to 550 °C in RPBE. That rate is an upper bound, and the pressure can be several powers of ten off, so any etching, onset or end of growth there is unsure. Near or below the simulated amounts of O*, DFT's layers rebuild the face or react, so their saturation is unsure, and a real face may go on reacting.", "rev-vdW-DF2": 0.0, "r²SCAN+rVV10": 0.0, "optB88-vdW": 0.0, "RPBE": 0.0}, {"member": "MoO2F2", "note": "MoO2F or SiO leaves as fast as its vapour pressure in the model allows at 525 to 550 °C in rev-vdW-DF2; 550 to 575 °C in optB88-vdW; 475 and 525 °C in RPBE. That rate is an upper bound, and the pressure can be several powers of ten off, so any etching, onset or end of growth there is unsure. Near or below the simulated amounts of O*, DFT's layers rebuild the face or react, so their saturation is unsure, and a real face may go on reacting.", "rev-vdW-DF2": 0.0, "r²SCAN+rVV10": 0.0, "optB88-vdW": 0.0, "RPBE": 0.0}, {"member": "MoO2I2", "note": "SiO leaves as fast as its vapour pressure in the model allows at 525 to 550 °C in RPBE. That rate is an upper bound, and the pressure can be several powers of ten off, so any etching, onset or end of growth there is unsure. In rev-vdW-DF2 MoO2I2's dose is over 10,000 times its vapour pressure at 50 to 75 °C, so it would probably just condense there. The model doesn't let it, so any growth there may be false. Near or below the simulated amounts of O*, DFT's layers rebuild the face or react, so their saturation is unsure, and a real face may go on reacting.", "rev-vdW-DF2": 0.0, "r²SCAN+rVV10": 0.0, "optB88-vdW": 0.0, "RPBE": 0.0}, {"member": "MoOCl3", "note": "MoCl3 or MoCl4 or MoOCl2 leaves as fast as its vapour pressure in the model allows at 300 °C in rev-vdW-DF2; 50 to 150 and 350 to 375 °C in optB88-vdW. That rate is an upper bound, and the pressure can be several powers of ten off, so any etching, onset or end of growth there is unsure. At 75 °C in r²SCAN+rVV10; 50 °C in optB88-vdW; 125 to 150 °C in RPBE the cycles don't settle, but swing, and their mean is given. Such swings need the model's uniform layer, and may not be real. Near or below the simulated amounts of O*, DFT's layers rebuild the face or react, so their saturation is unsure, and a real face may go on reacting.", "rev-vdW-DF2": 0.0, "r²SCAN+rVV10": 0.0, "optB88-vdW": 0.0, "RPBE": 0.0}, {"member": "MoOCl4", "note": "MoOCl3 or SiO leaves as fast as its vapour pressure in the model allows at 50 °C in optB88-vdW; 525 °C in RPBE. That rate is an upper bound, and the pressure can be several powers of ten off, so any etching, onset or end of growth there is unsure. Near or below the simulated amounts of O*, DFT's layers rebuild the face or react, so their saturation is unsure, and a real face may go on reacting.", "rev-vdW-DF2": 0.0, "r²SCAN+rVV10": 0.0, "optB88-vdW": 0.0, "RPBE": 0.0}, {"member": "MoOF4", "note": "With shared crowding, 0 K. At 250 °C rev-vdW-DF2 favours solid MoO2 after MoOF4, by 0.12 eV an atom; and Si after SiH4, by 2.68 eV an atom. The model keeps such atoms on top, for another dose to remove, so a real film may be less pure, or that solid. That rate is an upper bound, and the pressure can be several powers of ten off, so any etching, onset or end of growth there is unsure. At 50 °C in rev-vdW-DF2; 50 °C in optB88-vdW the cycles don't settle, but swing, and their mean is given. Such swings need the model's uniform layer, and may not be real.", "rev-vdW-DF2": 325.0, "r²SCAN+rVV10": 300.0, "optB88-vdW": 350.0, "RPBE": 325.0}]}]}